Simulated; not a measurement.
{"reaction": "Rh(hfac)(CO)2 + Si2H6 → Rh(SiH3)2(hfac)(CO)2", "what": "Oxidative addition in the gas: the metal inserts into the Si–SiH3 bond of Si2H6.", "abbreviations": {"hfac": "hexafluoroacetylacetonate, C5HO2F6"}, "about": "One reaction of two uncharged molecules in the gas. The first is a precursor for atomic layer or chemical vapour deposition, a fragment of one or the product of its earlier exchanges, and the other a co-reactant, etchant, by-product or radical that it may meet. Such reactions run where doses overlap, and are only analogues of those on a surface. The reaction was listed by rule, so the same pair may react faster in another way, and its molecules may never have been made. Each is taken as a monomer, though some, such as BH3 and many of Al's, dimerise. Formulas show which atoms are joined, and no multiple bonds.", "method": {"program": "PySCF 2.15.1, in Gaussian basis sets with density fitting. Elements beyond Kr have scalar-relativistic core potentials, and lighter ones no relativity.", "search": "The learned potential OrbMol-v2 searched each molecule's shapes, conformers and spins. It sought the path from random guesses with the bonds half made, and by drawing the free molecules together, and followed each saddle down on both sides. Isomers of one complex are taken to interconvert freely.", "structures": "The lowest few forms of each molecule and the lowest path's saddles were relaxed in ωB97X-D3(BJ), in def2-TZVP with def2-SVP on C and H. So were that path's intermediates, and the reactants' complex and the deepest one where the potential binds them by over 34 kJ/mol, in one whole spin. That functional also gave the harmonic vibrations (by finite differences), the dipoles, the Mayer bond orders and the Hirshfeld charges, whose free atoms are spherical, spin-restricted Hartree–Fock ones.", "energies": "Single points on those structures in def2-TZVPD, with no counterpoise correction. ωB97M-V is the main method, and each molecule has the spin that is lowest in it. Open shells are unrestricted, and so is a singlet saddle, pair's complex or molecule with a partly filled d shell, where ωB97X-D3(BJ) finds that lower. Those states were tested for stability only in that functional, from which the others start. The d⁰ molecules of Cr, Ru and Os were tested too, unless a doubt says otherwise, but are taken as open shells only where all four functionals prefer that by 8 kJ/mol or more, since exact exchange favours it. Other singlet molecules are restricted and untested. r²SCAN has no exact exchange, and usually puts barriers too low. Spin–orbit coupling is left out, but for the levels of free O, OH and halogen atoms, which are from separate first-order PBE0 runs in our DFT code.", "thermal_terms": "Ideal gases at 1 bar, of rigid rotors with unscaled harmonic vibrations, each in one conformer. The entropy of modes under about 100 cm⁻¹ is damped by Grimme's formula. All the methods share these terms.", "rates": "Transition-state theory from the free reactants over each saddle, with Eckart's tunnelling. That is in series with their meeting, as hard spheres 5 Å across, and with the products' parting, by detailed balance with such a meeting (or for a single product, with its falling apart at kT/h). They're forward rates, in the limit of high pressure, with any complex in a steady state. An error of 10 kJ/mol changes one eightfold at 300 °C. The shared entropies' error can be tenfold too, and isn't in the spread."}, "known_errors": ["Against measurements on small molecules, ωB97M-V missed three of our five marks. Its reaction enthalpies are off by 7 kJ/mol on average (8%) in 27 cases with no transition metal, which passed, and by 20 (24%) in 14 with one, which missed. Its 16 rates of abstraction are off threefold on average, which passed. Its 12 other rates are off twentyfold, and their changes between like cases by 106%, which missed. The worst are its only two of transition metals: Ti(NMe2)4 with NH3 is ten million times too slow, for no known reason, and Fe(CO)4 with H2, which changes spin, 20,000 times too fast. Its 20 activation energies are off by 7 kJ/mol (42%), which missed. In that order CCSD(T), which lacks that Ti case, is off by 6%, 16%, elevenfold, eightfold and 21%. Four more cases have no calculated rate. Nearly all the rates are of silanes and germanes, and none is of Mo, W, Ru, Rh or Ir, nor of an exchange between centres, a silylation, an addition to an oxo or a transfer of O.", "In 47 random cases with a rate, most of them small, a separate search from other random starts gave one over ten times higher in 1 (2%), by 300,000 times, and over ten times lower in 2.", "DFT refines only the potential's lowest saddle for a stage, unless that fails. "], "molecules": {"Rh(hfac)(CO)2": {"spin": "singlet", "charges_e": ["Rh +0.25"], "dipole_D": 1.22, "symmetry_number": 2}, "Si2H6": {"spin": "singlet", "reacting_bonds": ["Si–Si 2.33 Å, order 0.95"], "charges_e": ["Si +0.20"], "dipole_D": 0.0, "symmetry_number": 6}, "Rh(SiH3)2(hfac)(CO)2": {"spin": "singlet", "reacting_bonds": ["Rh–Si 2.34 Å, order 0.91"], "charges_e": ["Rh +0.25"], "dipole_D": 2.0, "symmetry_number": 2}}, "the_parted_bond_in_the_product": "Si–Si 3.12 Å, order 0.07", "reaction_enthalpy_at_298_K_kJ_mol": {"ωB97M-V": -52.9, "PW6B95-D3(BJ)": -36.3, "PBE0-D3(BJ)": -40.8, "r²SCAN-D4": -49.4, "range": "16.6 kJ/mol, 37% of their mean size", "signs": "agree"}, "of_which_zero_point_kJ_mol": 5.2, "reaction_entropy_at_298_K_J_mol_K": -165.1, "ωB97M-V_reaction_free_energy_at_1_bar_kJ_mol": {"100 °C": 9.5, "200 °C": 27.1, "300 °C": 44.6, "400 °C": 62.0}, "paths": [{"whole_spin": "singlet", "tries": 176, "path": "The lowest found. A lower one may exist.", "stages": [{"saddle_between": "the reactants' complex and the product, by descents in DFT", "imaginary_mode_cm-1": "222i", "enthalpy_over_the_free_reactants_at_298_K_kJ_mol": {"ωB97M-V": 65.9, "PW6B95-D3(BJ)": 66.7, "PBE0-D3(BJ)": 65.2, "r²SCAN-D4": 61.5, "range": "5.2 kJ/mol, 8% of their mean size", "signs": "agree"}, "of_which_zero_point_kJ_mol": 4.1, "entropy_at_298_K_J_mol_K": -168.7, "parting": ["Si–Si 2.44 Å, order 0.74"], "forming": ["Rh–Si 2.79 Å, order 0.32", "Rh–Si 2.63 Å, order 0.40"], "charge_on_the_first_reactants_atoms_e": 0.09, "structure_Å": "Rh 0.00 0.00 0.00; C 0.43 0.33 -1.78; O 0.69 0.51 -2.87; C 0.24 1.83 0.40; O 0.33 2.93 0.67; O 1.01 -1.93 -0.01; C 1.15 -2.66 0.99; C 0.64 -2.48 2.29; H 0.84 -3.24 3.05; C -0.09 -1.35 2.67; O -0.42 -0.34 1.99; C -0.59 -1.24 4.13; F -1.93 -1.14 4.14; F -0.08 -0.15 4.71; F -0.25 -2.31 4.87; C 1.98 -3.93 0.70; F 1.42 -4.63 -0.29; F 2.09 -4.74 1.77; F 3.22 -3.59 0.32; Si -1.76 -1.93 -0.96; H -3.03 -2.10 -1.73; H -1.74 -2.91 0.15; H -0.67 -2.20 -1.93; Si -2.61 0.24 -0.23; H -2.43 1.17 0.91; H -3.87 -0.49 0.11; H -2.86 1.01 -1.47"}]}], "rates": {"°C": [100, 200, 300, 400], "log10_rate_constant_cm3_per_molecule_and_s": {"ωB97M-V": [-24.5, -22.5, -21.1, -20.1], "PW6B95-D3(BJ)": [-24.6, -22.6, -21.2, -20.2], "PBE0-D3(BJ)": [-24.4, -22.4, -21.0, -20.1], "r²SCAN-D4": [-23.9, -22.0, -20.7, -19.8], "range": [0.7, 0.6, 0.5, 0.4]}, "ωB97M-V_log10_chance_per_collision": [-15.0, -13.0, -11.7, -10.7], "ωB97M-V_limited_at_300_°C_by": "a saddle", "ωB97M-V_tunnelling_factor_at_the_highest_saddle": [1.0, 1.0, 1.0, 1.0]}, "doubts": ["A single product has to lose its energy in collisions, so at a reactor's low pressure the rate can be far lower, or the product may fall apart in another way."], "run_times": ["search over shapes, conformers and spins, with the learned potential OrbMol-v2, 2 runs (8 to 19 atoms): 16 to 76 s each on 4 vCPUs (AMD EPYC, Intel Xeon).", "ωB97X-D3(BJ) relaxations and vibrations, and single points in four functionals, in PySCF, 2 runs (19 to 27 atoms): 2,607 to 10,591 s each on 32 vCPUs (AMD EPYC, Intel Xeon).", "ωB97X-D3(BJ) relaxations and vibrations, and single points in four functionals, in PySCF (8 atoms): 60 s on 4 vCPUs (AMD EPYC).", "search over shapes, conformers and spins, with the learned potential OrbMol-v2 (27 atoms): 179 s on 16 vCPUs (AMD EPYC).", "search for a reaction's path, with the learned potential OrbMol-v2, 2 runs (27 atoms): 923 to 1,032 s each on 16 vCPUs (AMD EPYC, Intel Xeon).", "ωB97X-D3(BJ) saddle search and vibrations, and single points in four functionals, in PySCF (27 atoms): 29,637 s on 32 vCPUs (AMD EPYC)."]}